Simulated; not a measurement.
{"subject": "The ideal tensile strength of the Σ3 (112)[1-10] symmetric tilt boundary of Ir (fcc)", "series": ["Tensile strength of grain boundaries in Ir (fcc): symmetric tilt about [1-10]", "Tensile strength of grain boundaries in Ir (fcc): symmetric tilt about [-111]", "Tensile strength of grain boundaries in Ir (fcc): the misorientation of the (111) twin, on other planes through [1-10]", "Tensile strength of the Σ3 (112)[1-10] symmetric tilt boundary in fcc crystals"], "method": "Plane-wave PAW DFT in VASP 6.6.1 (our patched build, which its runs name), at 0 K, without vibrations or spin–orbit coupling. A periodic bicrystal is stretched along its boundaries' normal, with its width held at the bulk's and no shear strain, and its atoms are relaxed at each step. The strength is the highest normal stress on that path. r²SCAN, PBEsol and RPBE each have a path of their own, on their own lattice and with their own random shaking. The cell is too small for a crack or a dislocation to start locally, so this is an ideal strength, far above a real one. The cell has 32 sites, is 2.7 Å across at its narrowest, and has two equivalent boundaries about 13 Å apart. Their starting form was proposed by a search on potentials, relaxed by DFT in our DFT code, and scaled to VASP's lattice. Strains count from that clean cell's height. The steps are of 3% strain, until the stress has fallen by a fifth, or for three steps after its highest. A bicrystal goes on past such a fall while it has slid more than it has opened, and for up to six steps after its highest while its stress is rising again. Two more, of 1.5% and 0.75%, then start from the highest point so far, and from any earlier peak that it fell a fifth from. Each step's start is shaken by 0.02 Å, and relaxed without symmetry, by an optimiser of ours, to 0.008 eV/Å, or until its stress is 30% under the highest. So a stress that is marked as not fully relaxed shows only where we stopped, and might have fallen to nothing. No test for saddles follows, and the highest point usually lies slightly past an instability. The perfect crystal is stretched along the same direction, but unshaken and in its smallest cell, so no slip or longer wave can lower its strength. The datasets are Ir, the cutoff is 450 eV, and the Gaussian smearing is 0.15 eV. The bicrystal's mesh is 10×4×1. Stresses are corrected for the basis's own (Pulay) stress, which was found from the bulk's energies, and is +0.1 GPa in r²SCAN. The k-points that are listed for the lattice's runs are counted before the crystal's symmetry reduced them. The paths have no spin. r²SCAN's highest point is also solved from a start with parallel moments on its transition metals, though a rough first run in PBEsol can remove weak ones.", "known_errors": "In our tests, other shaking and a finer k-mesh changed 15 strengths of six boundaries by a median 2%, but one by over 10% (Cu with Bi), and moved Cu's stresses before the peak by up to 9% of its strength, and Al's by about 5%. Merely rerunning an Ir boundary that rearranges changed its strength by up to 12%. Doubling the cell's narrow side lowered the strength of Mo's Σ5 (310) by 11%, and made the Σ3 (111) of Mo and W give way sooner too, but didn't change that of NiAl's Σ5 (310). A second code, our DFT code, with the unstretched cell's height and shear relaxed, gave seven r²SCAN strengths from 5% lower to 0.5% higher. ", "lab_check": "Ideal strengths of grain boundaries have no lab check, as real ones fail from flaws at far lower stresses.", "the_perfect_crystal": {"strain_percent_and_stress_GPa": {"r²SCAN": [[0.0, -0.2], [3.0, 18.4], [6.0, 32.1], [9.0, 41.5], [12.0, 47.2], [15.0, 50.0], [18.0, 50.7], [18.75, 50.6], [19.5, 50.5], [21.0, 49.9], [24.0, 48.2], [27.0, 46.0]], "PBEsol": [[0.0, -0.2], [3.0, 19.0], [6.0, 33.2], [9.0, 43.1], [12.0, 49.2], [15.0, 52.2], [18.0, 52.9], [18.75, 52.8], [19.5, 52.7], [21.0, 52.2], [24.0, 50.6], [27.0, 48.7]], "RPBE": [[0.0, -0.1], [3.0, 16.3], [6.0, 28.4], [9.0, 36.7], [12.0, 41.6], [15.0, 43.9], [18.0, 44.4], [18.75, 44.3], [19.5, 44.1], [21.0, 43.6], [24.0, 42.1], [27.0, 40.3]]}, "strength_GPa": {"r²SCAN": 50.7, "PBEsol": 52.9, "RPBE": 44.4}, "r²SCAN_at_the_highest_stress": {"mean_sideways_stress_GPa": 24.0, "shear_stress_on_the_plane_GPa": 1.9}}, "the_boundary": {"strain_percent_and_stress_GPa": {"r²SCAN": [[0.0, 0.2], [3.0, 15.7], [6.0, 25.7], [9.0, 31.6], [12.0, 36.3], [12.75, 36.5], [13.5, 29.6], [15.0, 24.9, "not fully relaxed"], [18.0, 23.5, "not fully relaxed"], [21.0, 25.0, "not fully relaxed"]], "PBEsol": [[0.0, 0.6], [3.0, 16.7], [6.0, 27.5], [9.0, 33.7], [12.0, 38.7], [12.75, 39.2], [13.5, 33.6], [15.0, 26.4, "not fully relaxed"], [18.0, 26.1, "not fully relaxed"], [21.0, 25.1, "not fully relaxed"]], "RPBE": [[0.0, 0.3], [3.0, 14.0], [6.0, 22.7], [9.0, 28.0], [12.0, 32.1], [12.75, 32.4], [13.5, 19.3, "not fully relaxed"], [15.0, 22.2, "not fully relaxed"], [18.0, 20.3, "not fully relaxed"], [21.0, 22.4, "not fully relaxed"]]}, "strength_GPa": {"r²SCAN": 36.5, "PBEsol": 39.2, "RPBE": 32.4}, "r²SCAN_at_the_highest_stress": {"mean_sideways_stress_GPa": 20.0, "shear_stress_on_the_plane_GPa": 0.0}, "r²SCAN_structures": {"most_stretched_bond": {"atoms": "Ir–Ir", "length_A": {"at_0_percent": 2.78, "at_the_highest_stress": 3.67}, "its_nearer_atom_from_a_boundary_A": 0.5}, "roomiest_hole": {"at_0_percent": {"radius_to_the_nearest_nucleus_A": 2.0, "that_atom's_first_distance_from_a_boundary_A": 1}, "at_the_highest_stress": {"radius_to_the_nearest_nucleus_A": 2.3, "that_atom's_first_distance_from_a_boundary_A": 1}, "at_21_percent_not_fully_relaxed": {"radius_to_the_nearest_nucleus_A": 3.5, "that_atom's_first_distance_from_a_boundary_A": 1}}, "largest_sideways_slip_between_neighbours_A": {"at_the_highest_stress": 0.4, "at_21_percent_not_fully_relaxed": 4.4}}}, "result": {"strength_GPa": {"r²SCAN": 36.5, "PBEsol": 39.2, "RPBE": 32.4}, "change_from_the_perfect_crystal_percent": {"r²SCAN": -28.0, "PBEsol": -25.9, "RPBE": -27.1}, "agreement": "The methods span 17% of the highest strength. In r²SCAN, PBEsol and RPBE it's weaker than the perfect crystal."}, "structure": {"about": "The bicrystal at its highest stress, relaxed in r²SCAN, in Cartesian Å. Its boundaries began near 0.5 and 0.0 of its height.", "cell": [[2.724, 0.0, 0.0], [0.0, 6.673, 0.0], [0.0, 0.0, 28.886]], "atoms": ["Ir 2.05 1.92 0.76", "Ir 0.69 6.05 1.46", "Ir 2.05 3.94 2.64", "Ir 0.69 1.64 3.19", "Ir 2.05 6.16 4.24", "Ir 0.69 3.90 5.06", "Ir 2.05 1.70 6.02", "Ir 0.69 6.11 6.73", "Ir 2.05 3.91 7.70", "Ir 0.69 1.65 8.41", "Ir 2.05 6.12 9.36", "Ir 0.69 3.86 10.19", "Ir 2.05 1.70 11.24", "Ir 0.69 6.08 11.79", "Ir 2.05 3.97 12.97", "Ir 0.69 1.43 13.66", "Ir 0.69 4.77 15.21", "Ir 2.05 0.64 15.91", "Ir 0.69 2.75 17.08", "Ir 2.05 5.04 17.64", "Ir 0.69 0.52 18.68", "Ir 2.05 2.79 19.51", "Ir 0.69 4.99 20.46", "Ir 2.05 0.57 21.18", "Ir 0.69 2.77 22.14", "Ir 2.05 5.04 22.85", "Ir 0.69 0.56 23.81", "Ir 2.05 2.83 24.63", "Ir 0.69 4.98 25.68", "Ir 2.05 0.60 26.23", "Ir 0.69 2.71 27.41", "Ir 2.05 5.26 28.11"]}, "run_times": ["r²SCAN stresses of the perfect crystal, for its lattice, in VASP (1 atoms): 82 s on 16 vCPUs (Intel Xeon).", "PBEsol stresses of the perfect crystal, for its lattice, in VASP (1 atoms): 51 s on 16 vCPUs (AMD EPYC).", "RPBE stresses of the perfect crystal, for its lattice, in VASP (1 atoms): 42 s on 16 vCPUs (AMD EPYC).", "r²SCAN relaxation in VASP, 10 runs (32 atoms): 480 to 5,421 s each on 32 vCPUs (AMD EPYC).", "r²SCAN single point from other starting moments in VASP (32 atoms): 576 s on 32 vCPUs (AMD EPYC).", "PBEsol relaxation in VASP, 10 runs (32 atoms): 207 to 2,453 s each on 32 vCPUs (AMD EPYC, Intel Xeon).", "RPBE relaxation in VASP, 10 runs (32 atoms): 274 to 2,543 s each on 32 vCPUs (AMD EPYC).", "r²SCAN relaxation in VASP, 12 runs (1 atoms): 56 to 184 s each on 16 vCPUs (AMD EPYC, Intel Xeon).", "r²SCAN single point from other starting moments in VASP (1 atoms): 266 s on 16 vCPUs (AMD EPYC).", "PBEsol relaxation in VASP, 12 runs (1 atoms): 27 to 37 s each on 16 vCPUs (AMD EPYC, Intel Xeon).", "RPBE relaxation in VASP, 12 runs (1 atoms): 28 to 43 s each on 16 vCPUs (AMD EPYC, Intel Xeon)."]}